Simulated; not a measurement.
{"material": "Fm-3m Rh(100) on Fm-3m PbSe(100)", "family": "metals on semiconductors and insulators", "design": {"substrate": "PbSe", "film": "Rh", "fit": 1}, "method": "One abrupt interface between two stoichiometric slabs in vacuum, at 0 K, with the film strained to the substrate. Indices are on the axes of each space group's standard setting. Each crystal was relaxed beforehand in r²SCAN+rVV10 in VASP. The learned potential PET-MAD ranked its faces and endings, and with D3 chose the arrangement, and but for magnetic metals and some other magnets set the film's thinning and inner displacements and each slab's far face, which DFT holds as they are. r²SCAN+rVV10 in our DFT code (PAW, 480 eV, dipole correction) relaxed up to 6 Å on each side of the interface, and the same atoms of each slab alone, for up to three pairs of endings. The values are those of the pair with the highest work of separation less the cost of its two cuts, which is the potential's less what the bare slabs gain in DFT. Band edges are those of the unstrained bulk crystals in HSE06, plus any spin–orbit shift, lined up by the atoms' potentials in each slab's middle, and followed to the interface along any field there. The spin–orbit shifts of PbSe are HSE06's own, on that build. They're how far the whole zone's edges move, against the mean potential, when the coupling is turned on.", "check_against_measurements": {"summary": "The barriers were compared with published measurements on 249 pairs, whatever face was measured and with a pair's two barriers related by its measured gap, and were 0.45 eV off for electrons and 0.53 for holes (root mean square), with the largest misses on wide gaps. Their differences between two substrates under one metal beat predicting none, though for electrons only narrowly without the gaps of over 5 eV, but those between two metals on one substrate didn't: they were 0.44 eV off against 0.38, though 70% of those measured at 0.2 eV or more had the right sign. The works were compared with those of 62 pairs, mostly from liquid drops on ceramics or glass and then raised by 28% (the median by which the solid metals' calculated surface energies exceed their liquids' measured surface tensions), and were 0.76 J/m² too high on average, most of all on nitrides, SiC and diamond, and their differences were worse than predicting none (1.04 against 0.54 J/m²). The dipole is unchecked. Where two metals' barriers were calculated to differ by 0.65 eV or more, the measured difference was typically a third of that, so a ranking of metals is the calculation's, and may not hold in real contacts. The 25 electron barriers that were calculated at 0.6 eV or less, with 1.5 eV or more for holes, were 0.5 eV too low on average. About a fifth of the library was added after this comparison: most of its magnets, ordered alloys and semimetals, every crystal of over 24 atoms, and those with Pr, Nd or a noble gas. Eleven electron barriers with those metals, seven of them Cr's, were then 0.77 eV off, or 0.43 without Cr on BN, which was 2.2 eV too low. Three more were stopped unfinished.", "properties": {"electron barrier": {"bar": "missed, with an error in a change of substrate of 0.63 eV, against a bar of 0.40 and 1.31 for predicting no change", "least_change_taken_as_resolved": "0.65 eV"}, "hole barrier": {"bar": "missed, with an error in a change of substrate of 0.80 eV, against a bar of 0.40 and 1.71 for predicting no change", "least_change_taken_as_resolved": "0.8 eV"}}, "failed": {"a barrier's change between two metals on one substrate": "an error of 0.44 eV, against a bar of 0.40 and 0.38 for predicting no change", "work of separation": "an error in a change of 1.04 J/m², against a bar of 0.45 and 0.54 for predicting no change"}}, "known_limit": "Against measurements of liquid metals on crystals with a gap, this method's works of separation did worse than predicting no change. They are those of ideal, clean faces, and can be many times the measured ones, above all on diamond, SiC and nitrides. Our DFT code often warns that a k-mesh, which is shifted off Γ, lacks the crystal's symmetry. For 107 bulk crystals with that warning, the HSE06 gaps were within 0.1 eV of VASP's. Its effect on the slabs is untested.", "warnings": ["Nothing tests how far the two crystals would react in time, or whether this interface could be grown. Other faces, endings or oxygen contents can give very different values."], "caution": "Some of these results are doubtful; see the notes after them.", "substrate": {"formula": "PbSe", "space_group": "Fm-3m", "lattice_lengths_A": [6.145, 6.145, 6.145], "face": "(100)", "cells_in_the_ending": 1, "outer_planes_before_relaxing": "PbSe, PbSe at 3.1 Å", "on_the_relaxed_bare_face": "each element's outermost atom lies at a depth of 0.0 Å for Se and 0.1 Å for Pb", "hse06_gap_eV": 0.15, "r2scan_rvv10_gap_without_spin_orbit_coupling_eV": 0.57, "spin_orbit_coupling_included": true, "bare_ionisation_energy_eV": 4.51, "bare_electron_affinity_eV": 4.36}, "film": {"formula": "Rh", "space_group": "Fm-3m", "lattice_lengths_A": [3.795, 3.795, 3.795], "face": "(100)", "cells_in_the_ending": 1, "outer_planes_before_relaxing": "Rh, Rh at 1.9 Å", "note": "The lattice lengths are the unstrained crystal's, and the bare levels the strained film's.", "bare_work_function_eV": 5.16}, "fit": "5 cells of Rh(100) on 2 of PbSe(100), with [031] along [001], in 37.8 Å² and 67 atoms; the film is strained by +2.4% and +2.4% in the plane and −2.0% along its normal", "values": {"electron_barrier_eV": null, "hole_barrier_eV": null, "work_of_separation_J_per_m2": 2.54, "shortest_distance_across_A": 2.39, "interface_dipole_eV": null}, "standard_errors": {"electron_barrier_eV": null, "hole_barrier_eV": null, "interface_dipole_eV": null}, "definitions": {"electron_barrier_eV": "The substrate's conduction edge less the Fermi level.", "hole_barrier_eV": "The Fermi level less the substrate's valence edge.", "work_of_separation_J_per_m2": "The energy to part the interface into two relaxed slabs, with the film still strained.", "shortest_distance_across_A": "The shortest distance between an atom of the substrate and one of the film.", "interface_dipole_eV": "How far joining raises the film's levels against the substrate's, from where a common vacuum level puts them.", "standard_errors": "Rough allowances for tied endings, a field in a slab, charge in r²SCAN's bands or a semimetal's gap on the k-mesh. They aren't statistical, and leave out the method's own error."}, "search": ["the learned potential PET-MAD, with D3's dispersion, relaxed 32 placings, and has a work of separation of 2.35 J/m² for this one", "PbSe ends, before relaxing and in one cell of its face, in PbSe, PbSe at 3.1 Å"], "other_endings": [], "bonding": "shortest distance across 2.39 Å (Rh–Se, the film's atom first); contacts within 1.17 times their covalent radii and 0.7 Å of both atoms' shortest: Rh–Se 15.9 per nm² at 2.39–2.51 Å, Rh–Pb 15.9 per nm² at 2.73–3.14 Å", "structure": {"cell_A": [[4.345, 4.345, 0.0], [-4.345, 4.345, 0.0], [0.0, 0.0, 48.0]], "symbols": "Pb Se Pb Se Pb Se Pb Se Pb Se Pb Se Pb Se Pb Se Pb Se Pb Se Pb Se Pb Se Pb Se Pb Se Pb Se Pb Se Rh Rh Rh Rh Rh Rh Rh Rh Rh Rh Rh Rh Rh Rh Rh Rh Rh Rh Rh Rh Rh Rh Rh Rh Rh Rh Rh Rh Rh Rh Rh Rh Rh Rh Rh", "substrate_atoms": 32, "positions_from_the_learned_potential_A": [[2.17, 2.17, 6.7], [-0.0, 8.68, 6.68], [4.34, 4.34, 9.58], [2.17, 2.17, 9.58], [2.17, 2.17, 12.79], [0.0, 0.0, 12.79], [0.0, 0.0, 15.86], [2.17, 2.17, 15.86], [2.17, 2.17, 18.93], [0.0, 0.0, 18.93], [0.0, 0.0, 22.0], [2.17, 2.17, 22.0], [-2.11, 6.44, 24.98], [-4.29, 4.38, 24.96], [-0.47, 7.38, 28.11], [-1.7, 4.48, 28.84], [2.17, 6.52, 6.7], [-0.0, 4.34, 6.68], [-0.0, 4.34, 9.58], [2.17, 6.51, 9.58], [-2.17, 2.17, 12.79], [0.0, 4.35, 12.79], [0.0, 4.35, 15.86], [-2.17, 2.17, 15.86], [-2.17, 2.17, 18.93], [0.0, 4.35, 18.93], [0.0, 4.35, 22.0], [-2.17, 2.17, 22.0], [2.18, 6.45, 25.01], [-0.04, 4.38, 24.94], [0.45, 2.39, 27.93], [1.65, 5.12, 28.25], [2.75, 4.57, 41.32], [1.88, 6.31, 39.58], [-3.34, 3.7, 37.72], [1.88, 6.31, 35.86], [-3.33, 3.68, 34.01], [1.84, 6.31, 32.17], [-3.38, 3.71, 30.37], [-3.34, 3.7, 41.32], [0.14, 1.09, 39.58], [-0.73, 2.83, 37.72], [0.14, 1.1, 35.86], [-0.72, 2.84, 33.99], [0.12, 1.09, 32.17], [-0.72, 2.81, 30.37], [1.88, 1.96, 41.32], [1.01, 3.7, 39.58], [0.14, 5.44, 37.72], [1.01, 3.7, 35.86], [0.14, 5.45, 34.03], [1.02, 3.68, 32.16], [0.15, 5.45, 30.21], [0.14, 5.44, 41.32], [-0.73, 7.18, 39.58], [2.74, 4.57, 37.72], [-0.73, 7.18, 35.86], [2.73, 4.57, 33.99], [-0.73, 7.17, 32.15], [2.77, 4.57, 30.34], [-0.73, 2.83, 41.32], [-1.6, 4.57, 39.58], [1.88, 1.96, 37.72], [-1.6, 4.57, 35.86], [1.86, 1.96, 34.02], [-1.56, 4.61, 32.19], [1.87, 1.99, 30.3]], "relaxed_positions_A": [[2.17, 2.17, 6.7], [-0.0, 8.68, 6.68], [4.34, 4.34, 9.58], [2.17, 2.17, 9.58], [2.17, 2.17, 12.79], [0.0, 0.0, 12.79], [0.0, 0.0, 15.86], [2.17, 2.17, 15.86], [2.17, 2.17, 18.93], [0.0, 0.0, 18.93], [0.0, 0.0, 22.0], [2.17, 2.17, 22.0], [-2.1, 6.45, 24.93], [-4.31, 4.4, 24.95], [-0.47, 7.35, 28.15], [-1.73, 4.46, 28.86], [2.17, 6.52, 6.7], [-0.0, 4.34, 6.68], [-0.0, 4.34, 9.58], [2.17, 6.51, 9.58], [-2.17, 2.17, 12.79], [0.0, 4.35, 12.79], [0.0, 4.35, 15.86], [-2.17, 2.17, 15.86], [-2.17, 2.17, 18.93], [0.0, 4.35, 18.93], [0.0, 4.35, 22.0], [-2.17, 2.17, 22.0], [2.17, 6.45, 24.98], [-0.01, 4.4, 24.95], [0.42, 2.38, 27.95], [1.63, 5.09, 28.26], [2.74, 4.55, 41.34], [1.87, 6.29, 39.6], [-3.34, 3.69, 37.74], [1.87, 6.29, 35.88], [-3.34, 3.68, 34.03], [1.84, 6.28, 32.2], [-3.37, 3.69, 30.41], [-3.34, 3.68, 41.34], [0.13, 1.08, 39.6], [-0.73, 2.82, 37.74], [0.14, 1.08, 35.88], [-0.73, 2.83, 34.02], [0.11, 1.08, 32.2], [-0.73, 2.8, 30.4], [1.88, 1.95, 41.34], [1.0, 3.69, 39.6], [0.14, 5.43, 37.74], [1.0, 3.69, 35.88], [0.14, 5.43, 34.04], [1.03, 3.67, 32.18], [0.13, 5.45, 30.22], [0.14, 5.42, 41.34], [-0.73, 7.16, 39.6], [2.74, 4.56, 37.74], [-0.73, 7.16, 35.88], [2.73, 4.56, 34.02], [-0.73, 7.16, 32.19], [2.79, 4.56, 30.33], [-0.73, 2.81, 41.34], [-1.6, 4.55, 39.6], [1.87, 1.95, 37.74], [-1.6, 4.56, 35.88], [1.87, 1.94, 34.04], [-1.57, 4.59, 32.2], [1.85, 1.98, 30.32]], "largest_force_eV_per_A": 0.009}, "notes_on_the_results": {"warnings": ["Spin–orbit coupling may close or invert PbSe's gap, so its edges may be out by a few tenths of an eV.", "The joined cell has rearranged, moving an atom of Se in PbSe by 2.2 Å, and another search could end elsewhere.", "The comparison with measurements had no search of the whole zone, and took every spin–orbit shift from r²SCAN, so it doesn't test how the edges of PbSe are found here."], "why_null": "Values of electron_barrier_eV, hole_barrier_eV and interface_dipole_eV that aren't known to be sound are left out."}, "run_times": ["structure search with the learned potential PET-MAD and D3 (67 atoms): 113 s on 16 vCPUs (AMD EPYC).", "r²SCAN+rVV10 potentials and edges of a bulk crystal in our DFT code (2 atoms): 4 s on 16 vCPUs (AMD EPYC).", "HSE06 band edges of a bulk crystal in our DFT code (2 atoms): 6 s on 16 vCPUs (AMD EPYC).", "r²SCAN+rVV10 relaxation of a slab in our DFT code, 3 runs (32 to 67 atoms): 55 to 344 s each on 16 vCPUs (AMD EPYC, Intel Xeon).", "r²SCAN+rVV10 single point of a slab in our DFT code, 3 runs (32 to 67 atoms): 35 to 326 s each on 16 vCPUs (AMD EPYC).", "HSE06 band edges of PbSe, at listed points and over the zone, in our DFT code (2 atoms): 9 s on 16 vCPUs (Intel Xeon).", "HSE06 band edges of PbSe over the zone, without and with spin–orbit coupling, each started from r²SCAN, in our DFT code (2 atoms): 41 s on 16 vCPUs (Intel Xeon)."]}